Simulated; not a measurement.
{"series": "Clusters of 3 atoms on monolayer 1T-HfS₂", "what_changes": "the metal", "about": "These values are gathered from the members' own records, and the series may have further members that aren't given here. A pair of members is compared in the methods that have both. The methods disagree on it if two put it in opposite orders, each by more than any stated margin, and it's otherwise too close to tell if one is within that margin. Signs are counted likewise. A percentage is null where the mean size is within the margin. Agreement between methods doesn't show that they're right.", "quantities": [{"quantity": "heaped less flat, for the whole cluster (positive if flat is lower), in eV", "methods_and_checks": ["Slab DFT in our DFT code, on the lowest flat and heaped clusters that a search with learned potentials and DFT found. Each semilocal method relaxed those, and any hybrid's or VASP's values are single points. A positive binding is a gain. One that breaks or much stretches a bond of the slab counts as reacted, and is used only where no other was found, or where most clusters react. A cluster is heaped if an atom sits on top of others, or stands over 1.2 Å above one and clearly further from the slab, so an upright one counts. Any other is called flat, and can be tilted, puckered or even three-dimensional. Either may be a saddle. This method missed our own marks against measurements. In r²SCAN+rVV10, dimers' binding on metals had a median error of 47% (0.09 eV; always guessing the measured median gives 34%), too strong in 6 of 14, with the right sign in 10 of 11 changes over 0.1 eV. Lone atoms' binding, nearly all on metals, had a median error of 26% (0.53 eV; always guessing the measured median gives 15%), too strong in 21 of 26, with the right sign in 48 of 62 changes over 0.1 eV. Whether the flat cluster of six is the lower gave the observed wetting in 50 of 59 pairs, and wrongly said 'wets' in 9 and 'does not wet' in 0, while guessing that metals alone are wetted gets 50. No nitride, silica or passivated face was among these. The search can miss a form's lowest cluster, and the slab, its mesh or a sheet's cell can be too small. A search of twice the effort from another seed, on 25 random pairs whose surface mostly stays intact, ended over 0.1 eV lower for 8 of 129 structures and as much higher for 1 (by at most 1.2 eV, or 11% of that one's binding against free atoms). It found 6 forms that the first hadn't, and missed 3. With a denser mesh (and a metal one layer thicker) or a wider sheet, the binding per atom of 12 clusters of four against free atoms moved by at most 0.09 eV (2%). Heaped less flat moved by at most 0.11 eV (10% of its mean size), but for one case whose new search missed the lowest heap, by 2.0 eV."], "members": [{"member": "Ag", "note": "Its own record lists doubts.", "r²SCAN+rVV10": -0.34, "PBEsol": -0.44, "rev-vdW-DF2": -0.32}, {"member": "Al", "note": "Its flat form's atoms differ in height by 1.1 Å, so that form isn't a level layer. Its own record lists doubts.", "r²SCAN+rVV10": 0.33, "PBEsol": 0.39}, {"member": "Co", "note": "A reacted structure lies 0.4 eV lower in r²SCAN+rVV10. Its own record lists doubts.", "r²SCAN+rVV10": 1.12, "PBEsol": 2.83, "rev-vdW-DF2": 2.06}, {"member": "Cu", "note": "Its flat form's atoms differ in height by 1.0 Å, so that form isn't a level layer. Its own record lists doubts.", "r²SCAN+rVV10": -0.19, "PBEsol": -0.21}, {"member": "In", "note": "Its own record lists doubts.", "r²SCAN+rVV10": 0.99, "PBEsol": 0.95}, {"member": "Mg", "note": "Its own record lists doubts.", "r²SCAN+rVV10": 0.0, "PBEsol": 0.17, "rev-vdW-DF2": -0.12}, {"member": "Mn", "note": "Its flat form's atoms differ in height by 1.0 Å, so that form isn't a level layer. Its own record lists doubts.", "r²SCAN+rVV10": 0.05, "rev-vdW-DF2": 0.5}, {"member": "Mo", "note": "A reacted structure lies 1.9 eV lower in r²SCAN+rVV10. Its own record lists doubts.", "r²SCAN+rVV10": -0.35, "rev-vdW-DF2": -0.28}, {"member": "Ni", "note": "Its own record lists doubts.", "r²SCAN+rVV10": 2.18, "rev-vdW-DF2": 2.45}, {"member": "Sb", "note": "In PBEsol its lone adatom is another, from a wider search.", "r²SCAN+rVV10": 1.23, "PBEsol": 1.25, "rev-vdW-DF2": 1.2}, {"member": "Sn", "note": "Its own record lists doubts.", "r²SCAN+rVV10": 0.38, "PBEsol": 0.65, "rev-vdW-DF2": 0.56}, {"member": "Ti", "note": "Its own record lists doubts.", "r²SCAN+rVV10": 2.59, "rev-vdW-DF2": 2.52}, {"member": "W", "note": "A reacted structure lies 3.2 eV lower in r²SCAN+rVV10. Its own record lists doubts.", "r²SCAN+rVV10": -0.39, "PBEsol": -0.34, "rev-vdW-DF2": -0.48}, {"member": "Zn", "note": "Its flat form's atoms differ in height by 1.0 Å, so that form isn't a level layer. Its heaped form is an upright chain, and not a compact mound. Its own record lists doubts.", "r²SCAN+rVV10": 0.87, "PBEsol": 0.91, "rev-vdW-DF2": 0.65}]}, {"quantity": "binding per atom, against lone adatoms, in eV", "methods_and_checks": ["Slab DFT in our DFT code, on the lowest flat and heaped clusters that a search with learned potentials and DFT found. Each semilocal method relaxed those, and any hybrid's or VASP's values are single points. A positive binding is a gain. One that breaks or much stretches a bond of the slab counts as reacted, and is used only where no other was found, or where most clusters react. A cluster is heaped if an atom sits on top of others, or stands over 1.2 Å above one and clearly further from the slab, so an upright one counts. Any other is called flat, and can be tilted, puckered or even three-dimensional. Either may be a saddle. This method missed our own marks against measurements. In r²SCAN+rVV10, dimers' binding on metals had a median error of 47% (0.09 eV; always guessing the measured median gives 34%), too strong in 6 of 14, with the right sign in 10 of 11 changes over 0.1 eV. Lone atoms' binding, nearly all on metals, had a median error of 26% (0.53 eV; always guessing the measured median gives 15%), too strong in 21 of 26, with the right sign in 48 of 62 changes over 0.1 eV. Whether the flat cluster of six is the lower gave the observed wetting in 50 of 59 pairs, and wrongly said 'wets' in 9 and 'does not wet' in 0, while guessing that metals alone are wetted gets 50. No nitride, silica or passivated face was among these. The search can miss a form's lowest cluster, and the slab, its mesh or a sheet's cell can be too small. A search of twice the effort from another seed, on 25 random pairs whose surface mostly stays intact, ended over 0.1 eV lower for 8 of 129 structures and as much higher for 1 (by at most 1.2 eV, or 11% of that one's binding against free atoms). It found 6 forms that the first hadn't, and missed 3. With a denser mesh (and a metal one layer thicker) or a wider sheet, the binding per atom of 12 clusters of four against free atoms moved by at most 0.09 eV (2%). Heaped less flat moved by at most 0.11 eV (10% of its mean size), but for one case whose new search missed the lowest heap, by 2.0 eV."], "members": [{"member": "Ag", "note": "Its own record lists doubts.", "r²SCAN+rVV10": 0.4, "PBEsol": 0.25, "rev-vdW-DF2": 0.39}, {"member": "Al", "note": "Its flat form's atoms differ in height by 1.1 Å, so that form isn't a level layer. Its own record lists doubts.", "r²SCAN+rVV10": 0.03, "PBEsol": -0.03, "rev-vdW-DF2": -0.09}, {"member": "Au", "note": "Its own record lists doubts.", "r²SCAN+rVV10": 0.99, "PBEsol": 0.53, "rev-vdW-DF2": 0.9}, {"member": "Co", "note": "A reacted structure lies 0.4 eV lower in r²SCAN+rVV10. Its own record lists doubts.", "r²SCAN+rVV10": -0.15, "PBEsol": -0.01, "rev-vdW-DF2": 0.01}, {"member": "Cu", "note": "Its flat form's atoms differ in height by 1.0 Å, so that form isn't a level layer. Its own record lists doubts.", "r²SCAN+rVV10": -0.32, "PBEsol": -0.52, "rev-vdW-DF2": -0.26}, {"member": "Fe", "note": "Its own record lists doubts.", "r²SCAN+rVV10": -0.39, "PBEsol": -0.31, "rev-vdW-DF2": -0.28}, {"member": "In", "note": "Its own record lists doubts.", "r²SCAN+rVV10": -0.13, "PBEsol": -0.12, "rev-vdW-DF2": -0.15}, {"member": "Ir", "note": "The surface reacts, and a lower structure may well have been missed.", "r²SCAN+rVV10": 1.26, "PBEsol": 1.16, "rev-vdW-DF2": 1.19}, {"member": "Mg", "note": "Its own record lists doubts.", "r²SCAN+rVV10": -0.15, "rev-vdW-DF2": -0.14}, {"member": "Mn", "note": "Its flat form's atoms differ in height by 1.0 Å, so that form isn't a level layer. Its own record lists doubts.", "r²SCAN+rVV10": -0.26}, {"member": "Mo", "note": "A reacted structure lies 1.9 eV lower in r²SCAN+rVV10. Its own record lists doubts.", "r²SCAN+rVV10": 0.08, "PBEsol": -0.07, "rev-vdW-DF2": 0.05}, {"member": "Ni", "note": "Its own record lists doubts.", "r²SCAN+rVV10": -0.33, "PBEsol": -0.37, "rev-vdW-DF2": -0.31}, {"member": "Pd", "note": "Its own record lists doubts.", "r²SCAN+rVV10": -0.19, "PBEsol": -0.26, "rev-vdW-DF2": -0.19}, {"member": "Pt", "note": "The surface reacts, and a lower structure may well have been missed.", "PBEsol": 0.18}, {"member": "Rh", "note": "The surface reacts, and a lower structure may well have been missed.", "r²SCAN+rVV10": 0.64, "PBEsol": 0.61, "rev-vdW-DF2": 0.64}, {"member": "Ru", "note": "Its heaped form is an upright chain, and not a compact mound. A reacted structure lies 1.4 eV lower in r²SCAN+rVV10. Its own record lists doubts.", "r²SCAN+rVV10": 0.14, "PBEsol": 0.39, "rev-vdW-DF2": 0.38}, {"member": "Sb", "note": "In PBEsol its lone adatom is another, from a wider search.", "r²SCAN+rVV10": 1.57, "PBEsol": 1.43, "rev-vdW-DF2": 1.53}, {"member": "Sn", "note": "Its own record lists doubts.", "r²SCAN+rVV10": 0.34, "PBEsol": 0.02, "rev-vdW-DF2": 0.15}, {"member": "Ti", "note": "Its own record lists doubts.", "r²SCAN+rVV10": -0.09, "PBEsol": -0.05, "rev-vdW-DF2": -0.02}, {"member": "W", "note": "A reacted structure lies 3.2 eV lower in r²SCAN+rVV10. Its own record lists doubts.", "r²SCAN+rVV10": 0.25, "PBEsol": 0.12, "rev-vdW-DF2": 0.26}, {"member": "Zn", "note": "Its flat form's atoms differ in height by 1.0 Å, so that form isn't a level layer. Its heaped form is an upright chain, and not a compact mound. Its own record lists doubts.", "r²SCAN+rVV10": 0.54, "PBEsol": 0.57}]}, {"quantity": "energy per atom over the bulk metal, in eV", "methods_and_checks": ["Slab DFT in our DFT code, on the lowest flat and heaped clusters that a search with learned potentials and DFT found. Each semilocal method relaxed those, and any hybrid's or VASP's values are single points. A positive binding is a gain. One that breaks or much stretches a bond of the slab counts as reacted, and is used only where no other was found, or where most clusters react. A cluster is heaped if an atom sits on top of others, or stands over 1.2 Å above one and clearly further from the slab, so an upright one counts. Any other is called flat, and can be tilted, puckered or even three-dimensional. Either may be a saddle. This method missed our own marks against measurements. In r²SCAN+rVV10, dimers' binding on metals had a median error of 47% (0.09 eV; always guessing the measured median gives 34%), too strong in 6 of 14, with the right sign in 10 of 11 changes over 0.1 eV. Lone atoms' binding, nearly all on metals, had a median error of 26% (0.53 eV; always guessing the measured median gives 15%), too strong in 21 of 26, with the right sign in 48 of 62 changes over 0.1 eV. Whether the flat cluster of six is the lower gave the observed wetting in 50 of 59 pairs, and wrongly said 'wets' in 9 and 'does not wet' in 0, while guessing that metals alone are wetted gets 50. No nitride, silica or passivated face was among these. The search can miss a form's lowest cluster, and the slab, its mesh or a sheet's cell can be too small. A search of twice the effort from another seed, on 25 random pairs whose surface mostly stays intact, ended over 0.1 eV lower for 8 of 129 structures and as much higher for 1 (by at most 1.2 eV, or 11% of that one's binding against free atoms). It found 6 forms that the first hadn't, and missed 3. With a denser mesh (and a metal one layer thicker) or a wider sheet, the binding per atom of 12 clusters of four against free atoms moved by at most 0.09 eV (2%). Heaped less flat moved by at most 0.11 eV (10% of its mean size), but for one case whose new search missed the lowest heap, by 2.0 eV."], "members": [{"member": "Ag", "note": "Its own record lists doubts.", "r²SCAN+rVV10": 1.29, "PBEsol": 1.14, "rev-vdW-DF2": 1.07}, {"member": "Al", "note": "Its flat form's atoms differ in height by 1.1 Å, so that form isn't a level layer. Its own record lists doubts.", "r²SCAN+rVV10": 1.32, "PBEsol": 0.99, "rev-vdW-DF2": 0.9}, {"member": "Au", "note": "Its own record lists doubts.", "r²SCAN+rVV10": 1.58, "PBEsol": 1.41, "rev-vdW-DF2": 1.31}, {"member": "Co", "note": "A reacted structure lies 0.4 eV lower in r²SCAN+rVV10. Its own record lists doubts.", "r²SCAN+rVV10": 1.5, "PBEsol": 0.97, "rev-vdW-DF2": 1.17}, {"member": "Cu", "note": "Its flat form's atoms differ in height by 1.0 Å, so that form isn't a level layer. Its own record lists doubts.", "r²SCAN+rVV10": 1.54, "PBEsol": 1.31, "rev-vdW-DF2": 1.27}, {"member": "Fe", "note": "Its own record lists doubts.", "r²SCAN+rVV10": 1.66, "PBEsol": 1.29, "rev-vdW-DF2": 1.43}, {"member": "Ir", "note": "The surface reacts, and a lower structure may well have been missed.", "r²SCAN+rVV10": 1.46, "PBEsol": 1.07, "rev-vdW-DF2": 1.27}, {"member": "Mg", "note": "Its own record lists doubts.", "r²SCAN+rVV10": 0.45, "PBEsol": 0.2, "rev-vdW-DF2": 0.17}, {"member": "Mo", "note": "A reacted structure lies 1.9 eV lower in r²SCAN+rVV10. Its own record lists doubts.", "r²SCAN+rVV10": 2.83, "PBEsol": 2.56, "rev-vdW-DF2": 2.62}, {"member": "Ni", "note": "Its own record lists doubts.", "r²SCAN+rVV10": 0.95, "PBEsol": 0.58, "rev-vdW-DF2": 0.75}, {"member": "Pd", "note": "Its own record lists doubts.", "r²SCAN+rVV10": 0.95, "PBEsol": 0.66, "rev-vdW-DF2": 0.82}, {"member": "Pt", "note": "The surface reacts, and a lower structure may well have been missed.", "r²SCAN+rVV10": 1.25, "PBEsol": 0.88, "rev-vdW-DF2": 1.06}, {"member": "Rh", "note": "The surface reacts, and a lower structure may well have been missed.", "r²SCAN+rVV10": 0.95, "PBEsol": 0.61, "rev-vdW-DF2": 0.81}, {"member": "Ru", "note": "Its heaped form is an upright chain, and not a compact mound. A reacted structure lies 1.4 eV lower in r²SCAN+rVV10. Its own record lists doubts.", "r²SCAN+rVV10": 2.0, "PBEsol": 1.68, "rev-vdW-DF2": 1.87}, {"member": "Ti", "note": "Its own record lists doubts.", "r²SCAN+rVV10": 0.82, "PBEsol": 0.54, "rev-vdW-DF2": 0.72}, {"member": "W", "note": "A reacted structure lies 3.2 eV lower in r²SCAN+rVV10. Its own record lists doubts.", "r²SCAN+rVV10": 3.77, "PBEsol": 3.35, "rev-vdW-DF2": 3.37}, {"member": "Zn", "note": "Its flat form's atoms differ in height by 1.0 Å, so that form isn't a level layer. Its heaped form is an upright chain, and not a compact mound. Its own record lists doubts.", "r²SCAN+rVV10": 0.96, "PBEsol": 0.78, "rev-vdW-DF2": 0.67}], "agreement": {"margin": 0.04, "all methods": {"on_each_member's_sign": {"agree": 17, "disagree": 0}, "on_each_pair's_order": {"agree": 115, "disagree": 8, "too_close_to_tell": 13}}, "PBEsol against r²SCAN+rVV10": {"on_each_member's_sign": {"agree": 17, "disagree": 0}, "on_each_pair's_order": {"agree": 119, "disagree": 3, "too_close_to_tell": 14}, "mean_difference": -0.309, "mean_absolute_difference_as_percent_of_the_mean_size": 20.8, "mean_absolute_difference_in_changes_between_members_as_percent_of_their_mean_size": 13.9}, "rev-vdW-DF2 against r²SCAN+rVV10": {"on_each_member's_sign": {"agree": 17, "disagree": 0}, "on_each_pair's_order": {"agree": 120, "disagree": 2, "too_close_to_tell": 14}, "mean_difference": -0.235, "mean_absolute_difference_as_percent_of_the_mean_size": 15.8, "mean_absolute_difference_in_changes_between_members_as_percent_of_their_mean_size": 12.9}}}]}